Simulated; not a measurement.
{"property": "segregation of a dopant, solute or vacancy to a planar fault", "host": "Ge", "host_structure": "diamond-cubic", "fault": "extrinsic stacking fault on (1 1 1)", "guest": "interstitial Ar, neutral", "series": ["Interstitials at the extrinsic stacking fault on (1 1 1) in diamond-cubic Ge"], "definition": "A segregation energy is that of the cell with the guest at a site, less that with it at the reference, 10.3 Å from the fault's middle. A negative one means that the fault binds the guest. The record is for this charge alone, which needn't be the stable one.", "method": "r²SCAN in VASP 6.6.1, with plane waves and PAW, in a fixed periodic cell of 168 sites, in which the faults lie 23 Å apart and the guest 13.9 Å from its images. The learned potential PET-MAD, which knows no charge, relaxed 16 starts, in the empty spheres and bonds near the fault and far from it. r²SCAN relaxed every atom from 7 starts, among them the potential's lowest forms, shaken and without symmetry. It took the PAW files Ge and Ar, and our own optimiser moved the atoms. Any Bader charges are critic2's, on VASP's grid, and any moments are within the PAW spheres. The plane waves had a cutoff of 350 eV, with Gaussian smearing of 0.01 eV, and energies are taken to zero width. The k-mesh was 2×2×1, shifted off Γ. Each final structure was run with and without spin, unless it had closed shells and a gap of over 0.4 eV, and the lower state kept. HSE06 and PBEsol repeated the main sites as single points on r²SCAN's structures, at 350 and 350 eV. The structures were scaled by 1.004 for PBEsol, which brings the pure host to that functional's own volume. HSE06 began from r²SCAN's spin, at the one k-point (¼, ¼, ¼) and with a coarser grid for the orbitals, and its energies add r²SCAN's change from those to its own mesh and grid. There is no spin–orbit coupling, and no vibration or temperature. Neighbours are listed out to 3.00 Å, or to 1.22 times the nearest one's distance if that is more. The clean fault's and the perfect crystal's values are from smaller cells, with their own meshes and cutoffs.", "known_errors": "No segregation energy has been checked against a measurement. Wider or longer cells moved ten guests' energies by 0.003 eV (3%) on average, and at most by 0.019. A search with about three times the starts, and harder shakes, changed one of 32 cases drawn at random by over 0.01 eV: an interstitial H, by 0.08. None of those guests had a lone pair. Any checks and tests that are quoted were made in another program, our DFT code, on like cells. On 33 cases in semiconductors, the two programs' segregation energies differed on average by 0.005 eV (2%) in r²SCAN and 0.004 (2%) in HSE06, and at most by 0.04 of 1.5 eV.", "segregation_energy_on_the_lowest_site_found_in_or_beside_the_fault_eV": {"r2SCAN": -1.454, "HSE06": -1.423, "PBEsol": -1.294}, "agreement": "The methods agree on the sign. They span 0.16, or 12% of their mean size.", "sites": [{"height_ang": -0.41, "segregation_energy_eV": {"r2SCAN": 0.008, "HSE06": 0.013, "PBEsol": 0.014}, "r2SCAN": {"neighbours_ang": "4 Ge at 2.661, 6 Ge at 2.928", "bader_charge_e": -0.2, "gap_on_a_mesh_that_misses_the_band_edges_eV": 0.84}}, {"height_ang": -3.29, "segregation_energy_eV": {"r2SCAN": -1.454, "HSE06": -1.423, "PBEsol": -1.294}, "r2SCAN": {"neighbours_ang": "6 Ge at 2.780, 6 Ge at 3.128", "bader_charge_e": -0.2, "gap_on_a_mesh_that_misses_the_band_edges_eV": 0.86}}, {"height_ang": -9.45, "segregation_energy_eV": {"r2SCAN": 0.0}, "r2SCAN": {"neighbours_ang": "4 Ge at 2.660, 6 Ge at 2.929", "bader_charge_e": -0.2, "gap_on_a_mesh_that_misses_the_band_edges_eV": 0.86}}, {"height_ang": -10.27, "role": "the reference", "stands_at_eV": 0.0, "r2SCAN": {"neighbours_ang": "4 Ge at 2.659, 6 Ge at 2.929", "bader_charge_e": -0.2, "gap_on_a_mesh_that_misses_the_band_edges_eV": 0.86}}], "relaxation_volume_at_the_reference_from_the_cell's_pressure_r2SCAN_ang3": 29.8, "clean_fault_r2SCAN": {"energy_mJ_per_m2": 71.8, "expansion_along_the_normal_ang": 0.043, "volume_for_each_site_ang3": 22.95}, "perfect_crystal_r2SCAN": {"space_group": "Fd-3m (227)", "unstrained_cell_to_which_the_indices_refer": {"a_ang": 5.68, "b_ang": 5.68, "c_ang": 5.68, "alpha": 90.0, "beta": 90.0, "gamma": 90.0}, "bulk_modulus_at_fixed_shape_and_sites_GPa": 73, "unstrained_gap_on_its_own_denser_mesh_eV": 0.37}, "structures_r2SCAN": {"about": "The atoms are those nearest the guest, in Å from it, with z along the fault's normal.", "cell_ang": [[12.049, -6.957, 0.0], [0.0, 13.913, 0.0], [0.0, 0.0, 22.998]], "at_a_height_of_-3.29_ang": ["Ar 0.000 0.000 0.000", "Ge -2.135 1.233 1.283", "Ge 2.135 1.232 1.283", "Ge -2.135 1.233 -1.284", "Ge 2.136 1.233 -1.284", "Ge 0.001 -2.466 -1.284", "Ge 0.001 -2.466 1.283", "Ge 0.000 2.341 -2.075", "Ge 0.000 2.342 2.073", "Ge -2.028 -1.171 -2.075", "Ge -2.028 -1.172 2.073", "Ge 2.028 -1.171 -2.075", "Ge 2.029 -1.172 2.073"], "at_the_reference": ["Ar 0.000 0.000 0.000", "Ge 0.002 0.000 2.658", "Ge -2.169 1.253 -0.893", "Ge 0.001 -2.506 -0.893", "Ge 2.170 1.253 -0.892", "Ge -2.070 1.196 1.689", "Ge 0.001 -2.391 1.689", "Ge 2.072 1.196 1.689", "Ge -2.067 -1.194 -1.699", "Ge 0.000 2.387 -1.699", "Ge 2.067 -1.194 -1.699"]}, "run_times": ["r²SCAN relaxation of the perfect crystal, in VASP (2 atoms): 169 s on 16 vCPUs (AMD EPYC).", "r²SCAN relaxation of a fault, with single points of it and of the perfect crystal, in VASP (14 atoms): 325 s on 32 vCPUs (AMD EPYC).", "a search of a guest's sites and forms on the learned potential PET-MAD (168 atoms): 116 s on 16 vCPUs (AMD EPYC).", "r²SCAN runs of the wide cell without a guest, in VASP, 2 runs (168 atoms): 417 to 1,621 s each on 32 vCPUs (AMD EPYC).", "r²SCAN relaxation and single point of a guest at one site, in VASP, 7 runs (169 atoms): 1,130 to 5,959 s each on 32 vCPUs (AMD EPYC).", "HSE06 single points on r²SCAN's structures, in VASP, 3 runs (169 atoms): 1,567 to 1,919 s each on 32 vCPUs (AMD EPYC, Intel Xeon).", "PBEsol search for the perfect crystal's volume, in VASP (2 atoms): 15 s on 16 vCPUs (AMD EPYC).", "PBEsol single points on r²SCAN's structures, in VASP, 3 runs (169 atoms): 267 to 566 s each on 32 vCPUs (AMD EPYC)."]}